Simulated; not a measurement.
{"series": "Adsorption of the β-diketones on bare C54-TiSi₂(001)", "what_changes": "the end groups", "about": "These values are gathered from the members' own records, and the series may have further members that aren't given here. A pair of members is compared in the methods that have both. The methods disagree on it if two put it in opposite orders, each by more than any stated margin, and it's otherwise too close to tell if one is within that margin. Signs are counted likewise. A percentage is null where the mean size is within the margin. Agreement between methods doesn't show that they're right.", "quantities": [{"quantity": "adsorption energy, in eV", "methods_and_checks": ["Plane-wave PAW DFT, with one adsorbate in a periodic slab's cell. A learned potential proposed the poses, r²SCAN+rVV10 relaxed the best, and the other functionals took its lowest structure, which they relaxed again on metals and left as it was elsewhere, so another form may be lower in them. Each value is for the lowest structure found in which the adsorbate stays whole, counted from the clean slab and the free adsorbate, and is negative for binding. A member that reacted in every start, or in effect in its lowest structure, is missing. Reactions weren't searched for and no barrier was calculated, so a member with no remark on a lower product may be only metastable too. Members can also differ in their cell, as each one's coverage shows, and unlike surfaces in their slab's thickness and in how fully they're ended."], "members": [{"member": "Hacac", "note": "0.6 per nm²; O bonded to the surface's Ti at 1.87 Å; counted from a metastable form of the clean slab; its class is unchecked against measurements", "r²SCAN+rVV10": -2.44, "rev-vdW-DF2": -2.29, "optB88-vdW": -2.41}, {"member": "Htfac", "note": "0.6 per nm²; O bonded to the surface's Ti at 1.89 Å; counted from a metastable form of the clean slab; its class is unchecked against measurements", "r²SCAN+rVV10": -3.04, "rev-vdW-DF2": -2.79, "optB88-vdW": -2.95}, {"member": "Hhfac", "note": "0.6 per nm²; O bonded to the surface's Ti at 1.91 Å; counted from a metastable form of the clean slab; its class is unchecked against measurements", "r²SCAN+rVV10": -3.35, "rev-vdW-DF2": -3.06, "optB88-vdW": -3.25}], "agreement": {"margin": 0.05, "all methods": {"on_each_member's_sign": {"agree": 3, "disagree": 0}, "on_each_pair's_order": {"agree": 3, "disagree": 0}}, "rev-vdW-DF2 against r²SCAN+rVV10": {"on_each_member's_sign": {"agree": 3, "disagree": 0}, "on_each_pair's_order": {"agree": 3, "disagree": 0}, "mean_difference": 0.23, "mean_absolute_difference_as_percent_of_the_mean_size": 7.8, "mean_absolute_difference_in_changes_between_members_as_percent_of_their_mean_size": 15.4}, "optB88-vdW against r²SCAN+rVV10": {"on_each_member's_sign": {"agree": 3, "disagree": 0}, "on_each_pair's_order": {"agree": 3, "disagree": 0}, "mean_difference": 0.0733, "mean_absolute_difference_as_percent_of_the_mean_size": 2.5, "mean_absolute_difference_in_changes_between_members_as_percent_of_their_mean_size": 7.7}}}]}